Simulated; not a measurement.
{"material": "Pnnm Ti₂Se(010) on P6₃mc InN(10-10)", "family": "metals on semiconductors and insulators", "design": {"substrate": "InN", "film": "Ti2Se", "fit": 1}, "method": "One abrupt interface between two stoichiometric slabs in vacuum, at 0 K, with the film strained to the substrate. Indices are on the axes of each space group's standard setting. Each crystal was relaxed beforehand in r²SCAN+rVV10 in VASP. The learned potential PET-MAD ranked its faces and endings, and with D3 chose the arrangement, and but for magnetic metals and some other magnets set the film's thinning and inner displacements and each slab's far face, which DFT holds as they are. r²SCAN+rVV10 in our DFT code (PAW, 480 eV, dipole correction) relaxed up to 6 Å on each side of the interface, and the same atoms of each slab alone, for up to three pairs of endings. The values are those of the pair with the highest work of separation less the cost of its two cuts, which is the potential's less what the bare slabs gain in DFT. Band edges are those of the unstrained bulk crystals in HSE06, plus any spin–orbit shift from r²SCAN in VASP, lined up by the atoms' potentials in each slab's middle, and followed to the interface along any field there.", "check_against_measurements": {"summary": "The barriers were compared with published measurements on 249 pairs, whatever face was measured and with a pair's two barriers related by its measured gap, and were 0.45 eV off for electrons and 0.53 for holes (root mean square), with the largest misses on wide gaps. Their differences between two substrates under one metal beat predicting none, though for electrons only narrowly without the gaps of over 5 eV, but those between two metals on one substrate didn't: they were 0.44 eV off against 0.38, though 70% of those measured at 0.2 eV or more had the right sign. The works were compared with those of 62 pairs, mostly from liquid drops on ceramics or glass and then raised by 28% (the median by which the solid metals' calculated surface energies exceed their liquids' measured surface tensions), and were 0.76 J/m² too high on average, most of all on nitrides, SiC and diamond, and their differences were worse than predicting none (1.04 against 0.54 J/m²). The dipole is unchecked. Where two metals' barriers were calculated to differ by 0.65 eV or more, the measured difference was typically a third of that, so a ranking of metals is the calculation's, and may not hold in real contacts. The 25 electron barriers that were calculated at 0.6 eV or less, with 1.5 eV or more for holes, were 0.5 eV too low on average. About a fifth of the library was added after this comparison: most of its magnets, ordered alloys and semimetals, every crystal of over 24 atoms, and those with Pr, Nd or a noble gas. Eleven electron barriers with those metals, seven of them Cr's, were then 0.77 eV off, or 0.43 without Cr on BN, which was 2.2 eV too low. Three more were stopped unfinished.", "properties": {"electron barrier": {"bar": "missed, with an error in a change of substrate of 0.63 eV, against a bar of 0.40 and 1.31 for predicting no change", "least_change_taken_as_resolved": "0.65 eV"}, "hole barrier": {"bar": "missed, with an error in a change of substrate of 0.80 eV, against a bar of 0.40 and 1.71 for predicting no change", "least_change_taken_as_resolved": "0.8 eV"}}, "failed": {"a barrier's change between two metals on one substrate": "an error of 0.44 eV, against a bar of 0.40 and 0.38 for predicting no change", "work of separation": "an error in a change of 1.04 J/m², against a bar of 0.45 and 0.54 for predicting no change"}}, "known_limit": "Against measurements of liquid metals on crystals with a gap, this method's works of separation did worse than predicting no change. They are those of ideal, clean faces, and can be many times the measured ones, above all on diamond, SiC and nitrides.", "warnings": ["Only those faces of Ti₂Se that have small cells were tried, so it may have one of lower energy.", "Nothing tests how far the two crystals would react in time, or whether this interface could be grown. Other faces, endings or oxygen contents can give very different values."], "caution": "Some of these results are doubtful; see the notes after them.", "substrate": {"formula": "InN", "space_group": "P6_3mc", "lattice_lengths_A": [3.54, 3.54, 5.723], "face": "(10-10)", "cells_in_the_ending": 1, "outer_planes_before_relaxing": "InN, InN at 1.0 Å", "on_the_relaxed_bare_face": "each element's outermost atom lies at a depth of 0.0 Å for N and 0.3 Å for In", "hse06_gap_eV": 0.68, "r2scan_rvv10_gap_without_spin_orbit_coupling_eV": 0.04, "spin_orbit_coupling_included": true, "bare_ionisation_energy_eV": 5.89, "bare_electron_affinity_eV": 5.21}, "film": {"formula": "Ti2Se", "space_group": "Pnnm", "lattice_lengths_A": [11.706, 14.487, 3.431], "face": "(010)", "cells_in_the_ending": 1, "outer_planes_before_relaxing": "TiSe, Ti at 0.5 Å, Ti at 0.8 Å, TiSe at 1.3 Å", "on_the_relaxed_bare_face": "each element's outermost atom lies at a depth of 0.0 Å for Se and 0.1 Å for Ti", "note": "The lattice lengths are the unstrained crystal's, and the bare levels the strained film's.", "bare_work_function_eV": 3.71}, "fit": "1 cell of Ti₂Se(010) on 2 of InN(10-10), with [001] along [1-210], in 40.5 Å² and 100 atoms; the film is strained by +3.2% and −2.2% in the plane and −0.4% along its normal", "values": {"electron_barrier_eV": -0.73, "hole_barrier_eV": 1.41, "work_of_separation_J_per_m2": 3.68, "shortest_distance_across_A": 1.93, "interface_dipole_eV": -0.77}, "standard_errors": {"electron_barrier_eV": 0.73, "hole_barrier_eV": 0.73, "interface_dipole_eV": 0.73}, "definitions": {"electron_barrier_eV": "The substrate's conduction edge less the Fermi level.", "hole_barrier_eV": "The Fermi level less the substrate's valence edge.", "work_of_separation_J_per_m2": "The energy to part the interface into two relaxed slabs, with the film still strained.", "shortest_distance_across_A": "The shortest distance between an atom of the substrate and one of the film.", "interface_dipole_eV": "How far joining raises the film's levels against the substrate's, from where a common vacuum level puts them.", "standard_errors": "Rough allowances for tied endings, a field in a slab, charge in r²SCAN's bands or a semimetal's gap on the k-mesh. They aren't statistical, and leave out the method's own error."}, "search": ["the learned potential PET-MAD, with D3's dispersion, relaxed 48 placings of 3 pairs of endings, and has a work of separation of 3.58 J/m² for this one", "InN ends, before relaxing and in one cell of its face, in InN, InN at 1.0 Å", "Ti₂Se ends, before relaxing and in one cell of its face, in TiSe, Ti at 0.5 Å, Ti at 0.8 Å, TiSe at 1.3 Å"], "other_endings": ["in the same DFT with Ti₂Se ending in Se, Ti at 0.6 Å, Ti₂Se at 1.0 Å, Ti at 1.9 Å, which ranks 1.03 J/m² behind: electron barrier −0.84 eV, hole barrier 1.53 eV, dipole −0.29 eV and work of separation 2.67 J/m², with a bare work function of 4.07 eV for Ti₂Se and Ti–N nearest across (its joined cell's furthest atom, of N, moved 2.12 Å; less sure, for charge in r²SCAN's own bands, a negative barrier, a rearranged joined cell and the start of a reaction or of mixing)"], "bonding": "shortest distance across 1.93 Å (Ti–N, the film's atom first); contacts within 1.17 times their covalent radii and 0.7 Å of both atoms' shortest: Ti–N 17.3 per nm² at 1.93–2.21 Å, Se–In 2.5 per nm² at 2.81 Å", "structure": {"cell_A": [[3.54, 0.0, 0.0], [0.0, 11.446, 0.0], [0.0, 0.0, 51.84]], "symbols": "In N In N In N In N In N In N In N In N In N In N In N In N In N In N In N In N In N In N In N In N In N In N In N In N In N In N In N In N In N In N In N In N Se Ti Se Ti Ti Ti Ti Ti Ti Se Ti Se Ti Se Ti Ti Se Ti Se Ti Se Ti Ti Ti Ti Ti Ti Se Ti Se Ti Se Ti Ti Se Ti", "substrate_atoms": 64, "positions_from_the_learned_potential_A": [[1.77, 11.27, 7.08], [1.77, 3.54, 6.79], [3.54, 2.88, 7.72], [3.54, 0.72, 7.81], [3.54, 11.44, 9.91], [3.54, 3.56, 9.84], [1.77, 2.89, 10.86], [1.77, 0.71, 10.87], [1.77, 0.01, 12.91], [1.77, 3.57, 12.91], [0.0, 2.87, 13.94], [0.0, 0.7, 13.94], [3.54, 0.01, 15.98], [3.54, 3.57, 15.98], [1.77, 2.87, 17.0], [1.77, 0.7, 17.0], [1.77, 0.01, 19.05], [1.77, 3.57, 19.05], [0.0, 2.87, 20.07], [0.0, 0.7, 20.07], [3.54, 0.01, 22.11], [3.54, 3.57, 22.11], [1.77, 2.87, 23.13], [1.77, 0.7, 23.13], [1.76, 0.04, 25.19], [1.79, 3.57, 25.17], [0.02, 2.87, 26.16], [3.53, 0.69, 26.27], [3.34, 0.06, 28.39], [0.08, 3.6, 28.18], [1.85, 2.74, 29.2], [0.15, 0.25, 31.4], [1.77, 5.55, 7.08], [1.77, 9.26, 6.79], [3.54, 8.6, 7.72], [3.54, 6.45, 7.81], [3.54, 5.71, 9.91], [3.54, 9.28, 9.84], [1.77, 8.61, 10.86], [1.77, 6.44, 10.87], [1.77, 5.73, 12.91], [1.77, 9.29, 12.91], [0.0, 8.6, 13.94], [0.0, 6.43, 13.94], [3.54, 5.73, 15.98], [3.54, 9.29, 15.98], [1.77, 8.6, 17.0], [1.77, 6.43, 17.0], [1.77, 5.73, 19.05], [1.77, 9.29, 19.05], [0.0, 8.6, 20.07], [0.0, 6.43, 20.07], [3.54, 5.73, 22.11], [3.54, 9.29, 22.11], [1.77, 8.6, 23.13], [1.77, 6.43, 23.13], [1.78, 5.74, 25.17], [1.76, 9.32, 25.17], [3.53, 8.62, 26.13], [0.0, 6.44, 26.21], [0.06, 5.75, 28.31], [3.51, 9.33, 28.24], [1.74, 8.2, 28.86], [0.13, 5.51, 30.96], [0.14, 0.11, 45.05], [0.14, 2.44, 44.11], [0.14, 5.06, 44.17], [1.91, 6.98, 43.95], [0.14, 9.27, 43.9], [1.92, 0.5, 43.14], [1.91, 3.89, 42.55], [0.14, 6.62, 41.84], [1.92, 8.9, 41.84], [0.15, 10.7, 41.61], [0.14, 1.86, 41.33], [0.14, 4.34, 40.7], [1.92, 0.05, 39.95], [1.91, 7.16, 39.93], [0.14, 8.99, 39.48], [1.91, 3.27, 39.13], [0.14, 1.44, 38.67], [0.14, 5.77, 38.64], [1.91, 10.06, 37.86], [1.91, 7.58, 37.26], [1.92, 5.0, 36.93], [0.14, 3.2, 36.78], [1.91, 0.91, 36.78], [0.14, 9.59, 36.01], [0.14, 6.29, 35.47], [1.91, 3.51, 34.62], [0.15, 1.3, 34.62], [1.92, 10.9, 34.5], [1.91, 8.32, 34.25], [1.91, 5.83, 33.65], [0.15, 10.3, 32.69], [0.14, 3.0, 32.68], [1.91, 1.15, 31.6], [0.15, 7.01, 32.23], [1.92, 8.78, 31.56], [1.9, 4.71, 31.39]], "relaxed_positions_A": [[1.77, 11.27, 7.08], [1.77, 3.54, 6.79], [3.54, 2.88, 7.72], [3.54, 0.72, 7.81], [3.54, 11.44, 9.91], [3.54, 3.56, 9.84], [1.77, 2.89, 10.86], [1.77, 0.71, 10.87], [1.77, 0.01, 12.91], [1.77, 3.57, 12.91], [0.0, 2.87, 13.94], [0.0, 0.7, 13.94], [3.54, 0.01, 15.98], [3.54, 3.57, 15.98], [1.77, 2.87, 17.0], [1.77, 0.7, 17.0], [1.77, 0.01, 19.05], [1.77, 3.57, 19.05], [0.0, 2.87, 20.07], [0.0, 0.7, 20.07], [3.54, 0.01, 22.11], [3.54, 3.57, 22.11], [1.77, 2.87, 23.13], [1.77, 0.7, 23.13], [1.75, 0.02, 25.18], [1.8, 3.55, 25.17], [0.04, 2.85, 26.18], [3.52, 0.68, 26.22], [3.21, 0.02, 28.31], [0.18, 3.54, 28.21], [1.95, 2.71, 29.28], [0.15, 0.58, 32.24], [1.77, 5.55, 7.08], [1.77, 9.26, 6.79], [3.54, 8.6, 7.72], [3.54, 6.45, 7.81], [3.54, 5.71, 9.91], [3.54, 9.28, 9.84], [1.77, 8.61, 10.86], [1.77, 6.44, 10.87], [1.77, 5.73, 12.91], [1.77, 9.29, 12.91], [0.0, 8.6, 13.94], [0.0, 6.43, 13.94], [3.54, 5.73, 15.98], [3.54, 9.29, 15.98], [1.77, 8.6, 17.0], [1.77, 6.43, 17.0], [1.77, 5.73, 19.05], [1.77, 9.29, 19.05], [0.0, 8.6, 20.07], [0.0, 6.43, 20.07], [3.54, 5.73, 22.11], [3.54, 9.29, 22.11], [1.77, 8.6, 23.13], [1.77, 6.43, 23.13], [1.79, 5.72, 25.19], [1.76, 9.29, 25.17], [3.53, 8.58, 26.13], [0.01, 6.41, 26.25], [0.2, 5.69, 28.36], [3.47, 9.3, 28.21], [1.71, 8.2, 28.85], [0.1, 5.59, 30.8], [0.13, 0.22, 45.08], [0.13, 2.55, 44.13], [0.13, 5.16, 44.2], [1.89, 7.09, 43.98], [0.13, 9.38, 43.93], [1.9, 0.61, 43.17], [1.9, 4.0, 42.58], [0.13, 6.73, 41.87], [1.9, 9.01, 41.87], [0.13, 10.81, 41.64], [0.12, 1.97, 41.35], [0.13, 4.45, 40.73], [1.9, 0.16, 39.98], [1.9, 7.27, 39.96], [0.13, 9.1, 39.51], [1.9, 3.37, 39.15], [0.13, 1.55, 38.7], [0.13, 5.87, 38.67], [1.9, 10.17, 37.89], [1.9, 7.69, 37.29], [1.9, 5.1, 36.96], [0.13, 3.31, 36.81], [1.9, 1.02, 36.81], [0.13, 9.65, 36.09], [0.12, 6.39, 35.47], [1.9, 3.59, 34.65], [0.13, 1.3, 34.32], [1.9, 10.93, 34.67], [1.89, 8.39, 34.27], [1.89, 5.96, 33.63], [0.13, 10.22, 32.89], [0.13, 3.32, 32.73], [1.91, 1.47, 31.91], [0.11, 7.09, 32.15], [1.89, 8.92, 31.56], [1.89, 4.88, 31.37]], "largest_force_eV_per_A": 0.073}, "notes_on_the_results": {"warnings": ["r²SCAN all but closes InN's gap, so its edges are less sure.", "The Fermi level has reached r²SCAN's own conduction band, whose carriers hold it back, so the barriers are less sure. The edges are read just behind the relaxed atoms.", "A negative barrier's size isn't reliable, since the edges were corrected after the charge had settled, and the k-mesh misses the band's extremum. It means that there is little or no barrier, and that the other is about the gap.", "The joined cell has rearranged, moving an atom of N in InN by 3.4 Å, and another search could end elsewhere.", "The crystals have begun to react or mix, and the values include that. These atoms have lost at least half of their shortest bonds to their own crystal, and are bonded to the other: 2 N of InN (from In to Ti)."]}, "run_times": ["structure search with the learned potential PET-MAD and D3 (100 atoms): 255 s on 16 vCPUs (AMD EPYC).", "r²SCAN+rVV10 potentials and edges of a bulk crystal in our DFT code (4 atoms): 4 s on 16 vCPUs (AMD EPYC).", "HSE06 band edges of a bulk crystal in our DFT code (4 atoms): 6 s on 16 vCPUs (AMD EPYC).", "r²SCAN+rVV10 relaxation of a slab in our DFT code, 5 runs (36 to 100 atoms): 51 to 487 s each on 16 vCPUs (AMD EPYC).", "r²SCAN+rVV10 single point of a slab in our DFT code, 5 runs (36 to 100 atoms): 68 to 393 s each on 16 vCPUs (AMD EPYC)."]}